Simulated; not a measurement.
{"property": "local vibrational modes of a defect", "host": "silicon", "formula": "Si", "defect": "B on a site of Si paired with Pt on a site of Si", "symbol": "B_Si–Pt_Si", "charge": "+1", "space_group_of_the_host": "Fd-3m", "series": ["Local modes of B on a site of Si paired with another defect, in silicon", "Local modes of B_Si–Pt_Si in silicon, by charge", "Local modes of B_Si–Pt_Si(+1) across hosts"], "method": "Every value is calculated by DFT, and not measured, in the plane-wave PAW program VASP 6.6.1, and is in the meta-GGA r²SCAN unless it's under another method's name. The cell has 216 sites, on the lattice of r²SCAN in our DFT code, with one mean-value k-point, a cutoff of 500 eV and the PAW files B_GW, Pt_sv_GW and Si. Its charge has a uniform background, and its forces no correction for that. Each run began with a rough one in PBEsol, from neutral atoms, whose mismatch in charge can set off a BRMIX warning there. The form and spin that it starts from were the lowest at this charge in HSE06, in a search of many sites, shapes and spins in our DFT code, on an earlier build, in which this charge is stable for some Fermi levels. That leaves out states whose carrier spreads into the host's bands. Such a search misses a lower form in about 4% of cases. r²SCAN relaxed that start, and moved the light atom (B#1) by ±0.02 Å along three axes. The other force constants began as the perfect supercell's in r²SCAN, with guessed springs for new bonds. Those that a local mode needs were then calculated, by further moves along it, until at least 95% of it lay along calculated moves. That analysis is by our own code. To compare methods, r²SCAN, the screened hybrid HSE06 and the GGAs PBEsol and RPBE were each set to relax the defect in a cell of 64 sites with one k-point, and to move it there along the highest of those modes, up to three (only the highest of a degenerate set), allowing for a small change in their shape. All keep that one lattice. Each method's own would change its values. There is no dispersion term, spin–orbit coupling, temperature or zero-point expansion of the lattice.", "lab_check": "For modes of heavier atoms, r²SCAN passed a check against 45 measured lines in semiconductors, with none in an oxide. It found no mode for one. Its harmonic values of the rest were 2.0% off on average and 9% at worst, and its changes between defects in one host were 8% off, with the right sign in 269 of the 270 that were over 3%. HSE06 was about 2% off, and PBEsol and RPBE 3 to 4% too low. Over both H and heavier atoms, 45 isotope shifts were 4.6% off. Most of the measured lines were read in abstracts, reviews and tables, and no mode in a gap of the host's bands was among them.", "known_error": "In four defects in silicon, a 2×2×2 k-mesh changed the local modes in this cell by at most 1.3%. But it changed the two of H beside Pt by 6% and 25%, and H beside Ag didn't converge on it, so a defect with a deep level and a soft bond can be much further off. Harder PAW files at 950 eV changed 115 defects' modes by 0.5% on average and 7% at most. Moving every atom changed three defects' by at most 0.2%. A mode near a band's edge can count as local in one cell and not in another, and one can be missed if it's weakly localised, above all in a gap, or if it lies mostly on a displaced neighbour. Under 1,000 cm⁻¹ HSE06's values, which come from its forces, are now and then rough. ", "definitions": "A local mode here lies outside the perfect crystal's phonon bands (over 1% above their top, or in a gap and 2.5% clear of them), and has at least 30% of its kinetic energy on the light atoms and their neighbours. The defect's other atoms may have modes of their own, which are given apart, and only where they were calculated and lie over 2% above the bands. The point group is that of the atoms within about 3 Å of the defect, to 0.05 Å. Modes that it makes degenerate are given as one, at their mean, since the cell's shape and its k-points can split them, and can lower the point group too. Wavenumbers are harmonic unless they're called anharmonic, and are for each element's commonest isotope. Whether a mode shows in infrared absorption or Raman scattering isn't calculated. A light atom's force constants and own wavenumbers are with every other atom held, along its three principal axes, and aren't lines of a spectrum. Its quartiles are those of the wavenumbers among which its kinetic energy along that axis is shared once all atoms move. Inside the host's bands these are rough, since they rest mostly on the perfect crystal's force constants, and are no sharp lines. A small v is a vacancy.", "structure_in_r²SCAN": {"shape": "One B lies on a 4-fold site of Si, with 3 Si at 2.08 Å and 1 Pt at 2.17 Å. One Pt lies 0.36 Å from a 4-fold site of Si, with 1 B at 2.17 Å and 3 Si at 2.38 to 2.39 Å. Those two atoms are 2.17 Å apart.", "point_group": "C3v", "atoms_Å": {"B#1": "0.000 0.000 0.000", "Si#2": "-1.133 1.116 -1.338", "Si#3": "1.337 1.118 1.133", "Si#4": "-1.127 -1.347 1.124", "Pt#5": "1.242 -1.272 -1.242"}, "largest_force_left_eV/Å": 0.01}, "electrons_in_r²SCAN": {"net_spin_μB": 0, "least_gap_within_one_spin_at_the_k_point_eV": 0.54, "energies_of_other_net_spins_above_it_unrelaxed_with_64_sites_and_one_k_point_eV": {"2 μB": 0.56}}, "top_of_the_host's_phonon_bands_in_r²SCAN": "519 cm⁻¹, from the force constants of a perfect cell of 216 sites.", "local_modes": [{"r²SCAN_wavenumber_cm⁻¹": 599, "degeneracy": 2, "split_in_this_cell_into_cm⁻¹": [604, 594], "lies": "15% above the host's phonon bands", "shares_of_its_kinetic_energy": {"B#1": 0.78, "Si#3": 0.07, "Si#2": 0.07, "Si#4": 0.06}, "isotopes_in_r²SCAN": [{"change": "¹⁰B in place of ¹¹B at B#1", "wavenumber_cm⁻¹": 622, "shift_cm⁻¹": 22.9}], "by_method_with_64_sites_and_one_k_point_cm⁻¹": {"r²SCAN": 600, "HSE06": 617, "PBEsol": 605, "RPBE": 609}, "methods'_range_as_%_of_their_mean": 2.8}], "light_atoms_in_r²SCAN": [{"atom": "B#1", "neighbours_Å": {"Si#2": 2.078, "Si#3": 2.079, "Si#4": 2.085, "Pt#5": 2.169}, "principal_axes": [{"axis": "0.71 0.01 0.70", "force_constant_eV/Å²": 12.2, "own_wavenumber_cm⁻¹": 549, "quartiles_cm⁻¹": [600, 600, 600]}, {"axis": "-0.37 -0.85 0.38", "force_constant_eV/Å²": 11.9, "own_wavenumber_cm⁻¹": 541, "quartiles_cm⁻¹": [590, 590, 590]}, {"axis": "-0.60 0.53 0.60", "force_constant_eV/Å²": 8.03, "own_wavenumber_cm⁻¹": 445, "quartiles_cm⁻¹": [450, 450, 470]}]}], "bonds_by_method_with_64_sites_and_one_k_point_Å": {"mean from B#1 to Si#2, Si#3 and Si#4": {"r²SCAN": 2.09, "HSE06": 2.09, "PBEsol": 2.075, "RPBE": 2.08}}, "host_crystal": {"primitive_cell_Å": ["0.0000 2.7221 -2.7221", "-2.7221 -2.7221 0.0000", "0.0000 2.7221 2.7221"], "supercell_matrices": {"216 sites": [[-3, -6, -3], [-3, 0, 3], [-3, 0, -3]], "64 sites": [[-2, -4, -2], [-2, 0, 2], [-2, 0, -2]]}}, "run_times": ["r²SCAN relaxation, force constants and local modes, in VASP, in the main cell (216 atoms): 4,051 s on 32 vCPUs (AMD EPYC).", "r²SCAN relaxation and displacements, in VASP, in the small cell (64 atoms): 266 s on 16 vCPUs (AMD EPYC).", "HSE06 relaxation and displacements, in VASP, in the small cell (64 atoms): 536 s on 16 vCPUs (Intel Xeon).", "PBEsol relaxation and displacements, in VASP, in the small cell (64 atoms): 99 s on 16 vCPUs (AMD EPYC).", "RPBE relaxation and displacements, in VASP, in the small cell (64 atoms): 120 s on 16 vCPUs (AMD EPYC).", "r²SCAN single point at another spin, in VASP, in the small cell (64 atoms): 454 s on 16 vCPUs (AMD EPYC)."]}